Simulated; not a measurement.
{"formula": "RbZn4SbO7", "space_group": "P6_3mc", "property": "Bader charges", "method": {"name": "r²SCAN, with Bader's analysis of the density", "program": "our DFT code", "known_error": "In our tests on over 100 crystals, our DFT code's and VASP's mean charges of an element differed by 0.01 e in the median, and by about 0.3 e at most, in perchlorates, where our DFT code's match a calculation with all the electrons."}, "notes": ["A Bader charge is not an oxidation state: in a salt it's usually smaller, and in an alloy it also counts how the atoms share the space.", "Our own script averages the atoms' charges, and gives any maximum of the density on a bond between two like atoms of a non-metal or metalloid to those atoms.", "The values leave out spin–orbit coupling.", "The remaining notes are on the crystal's structure and ground state.", "The gap of an oxide of Zn, Cd, In or tetravalent Sn in r²SCAN is often half the real one."], "values": {"mean_charges_e": {"Rb": 0.85, "Zn": 1.3, "Sb": 3.05, "O": -1.3}, "mean_basin_volumes_Å3": {"Rb": 21.9, "Zn": 10.2, "Sb": 9.2, "O": 13.1}}, "structure": {"cell": {"a": 6.15, "c": 9.988}, "sites": [["Rb", "2b", "1/3", "2/3", 0], ["Zn", "2a", 0, 0, 0.0693], ["Zn", "6c", 0.1733, 0.8267, 0.3152], ["Sb", "2b", "1/3", "2/3", 0.627], ["O", "2a", 0, 0, 0.2642], ["O", "6c", 0.1784, 0.8216, 0.511], ["O", "6c", 0.4883, 0.5117, 0.7416]], "relaxed_in": "r²SCAN", "starting_structure": "a guess, made by putting other elements into another crystal's structure, and relaxing or resizing it with learned potentials"}, "ground_state": {"method": "r²SCAN", "program": "our DFT code", "energy_above_hull_meV_per_atom": 0, "magnetic_order": "none"}, "run_times": {"this_property": ["Our DFT code, r²SCAN single point with Bader charges (26 atoms, 144 k-points): 48 s on 4 vCPUs (Intel Xeon)."]}}